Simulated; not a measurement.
{"formula": "Al2Sn2S5", "space_group": "Pna2_1", "property": "Bader charges", "method": {"name": "r²SCAN, with Bader's analysis of the density", "program": "our DFT code", "known_error": "In our tests on over 100 crystals, our DFT code's and VASP's mean charges of an element differed by 0.01 e in the median, and by about 0.3 e at most, in perchlorates, where our DFT code's match a calculation with all the electrons."}, "notes": ["Sites are numbered by element in the order of the structure's list, and are given only where an element's atoms differ by 0.05 e or more.", "A Bader charge is not an oxidation state: in a salt it's usually smaller, and in an alloy it also counts how the atoms share the space.", "Our own script averages the atoms' charges, and gives any maximum of the density on a bond between two like atoms of a non-metal or metalloid to those atoms.", "The values leave out spin–orbit coupling.", "The remaining notes are on the crystal's structure and ground state.", "The gap in r²SCAN is typically 20 to 30% too narrow, by our tests."], "values": {"mean_charges_e": {"Al": 2.34, "Sn": 1.08, "S": -1.37}, "charges_of_unlike_sites_e": {"S1": -1.24, "S2": -1.23, "S3": -1.43, "S4": -1.45, "S5": -1.49}, "mean_basin_volumes_Å3": {"Al": 5.2, "Sn": 25.3, "S": 31.4}}, "structure": {"cell": {"a": 12.573, "b": 6.327, "c": 10.958}, "sites": [["Al", "4a", 0.1815, 0.1502, 0], ["Al", "4a", 0.2321, 0.6463, 0.1668], ["Sn", "4a", 0.0157, 0.4496, 0.5245], ["Sn", "4a", 0.039, 0.0475, 0.298], ["S", "4a", 0.0084, 0.1409, 0.0586], ["S", "4a", 0.0634, 0.6456, 0.2419], ["S", "4a", 0.172, 0.986, 0.8151], ["S", "4a", 0.2133, 0.4847, 0.6381], ["S", "4a", 0.2269, 0.4893, 0.9837]], "relaxed_in": "r²SCAN", "starting_structure": "a guess, made by putting other elements into another crystal's structure, and relaxing or resizing it with learned potentials"}, "ground_state": {"method": "r²SCAN", "program": "our DFT code", "energy_above_hull_meV_per_atom": 0, "magnetic_order": "none"}, "run_times": {"this_property": ["Our DFT code, r²SCAN single point with Bader charges (36 atoms, 54 k-points): 36 s on 16 vCPUs (AMD EPYC)."]}}